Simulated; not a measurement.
{"material": "P6₃/mmc Ti₂AlN(0001) on Pnma GdAlO₃(110)", "family": "metals on semiconductors and insulators", "design": {"substrate": "GdAlO3", "film": "Ti2AlN", "fit": 1}, "method": "One abrupt interface between two stoichiometric slabs in vacuum, at 0 K, with the film strained to the substrate. Indices are on the axes of each space group's standard setting. Each crystal was relaxed beforehand in r²SCAN+rVV10 in VASP. The learned potential PET-MAD ranked its faces and endings, and with D3 chose the arrangement, and but for magnetic metals and some other magnets set the film's thinning and inner displacements and each slab's far face, which DFT holds as they are. r²SCAN+rVV10 in our DFT code (PAW, 480 eV, dipole correction) relaxed up to 6 Å on each side of the interface, and the same atoms of each slab alone, for up to three pairs of endings. The values are those of the pair with the highest work of separation less the cost of its two cuts, which is the potential's less what the bare slabs gain in DFT. Band edges are those of the unstrained bulk crystals in HSE06, plus any spin–orbit shift from r²SCAN in VASP, lined up by the atoms' potentials in each slab's middle, and followed to the interface along any field there.", "check_against_measurements": {"summary": "The barriers were compared with published measurements on 249 pairs, whatever face was measured and with a pair's two barriers related by its measured gap, and were 0.45 eV off for electrons and 0.53 for holes (root mean square), with the largest misses on wide gaps. Their differences between two substrates under one metal beat predicting none, though for electrons only narrowly without the gaps of over 5 eV, but those between two metals on one substrate didn't: they were 0.44 eV off against 0.38, though 70% of those measured at 0.2 eV or more had the right sign. The works were compared with those of 62 pairs, mostly from liquid drops on ceramics or glass and then raised by 28% (the median by which the solid metals' calculated surface energies exceed their liquids' measured surface tensions), and were 0.76 J/m² too high on average, most of all on nitrides, SiC and diamond, and their differences were worse than predicting none (1.04 against 0.54 J/m²). The dipole is unchecked. Where two metals' barriers were calculated to differ by 0.65 eV or more, the measured difference was typically a third of that, so a ranking of metals is the calculation's, and may not hold in real contacts. The 25 electron barriers that were calculated at 0.6 eV or less, with 1.5 eV or more for holes, were 0.5 eV too low on average. About a fifth of the library was added after this comparison: most of its magnets, ordered alloys and semimetals, every crystal of over 24 atoms, and those with Pr, Nd or a noble gas. Eleven electron barriers with those metals, seven of them Cr's, were then 0.77 eV off, or 0.43 without Cr on BN, which was 2.2 eV too low. Three more were stopped unfinished.", "properties": {"electron barrier": {"bar": "missed, with an error in a change of substrate of 0.63 eV, against a bar of 0.40 and 1.31 for predicting no change", "least_change_taken_as_resolved": "0.65 eV"}, "hole barrier": {"bar": "missed, with an error in a change of substrate of 0.80 eV, against a bar of 0.40 and 1.71 for predicting no change", "least_change_taken_as_resolved": "0.8 eV"}}, "failed": {"a barrier's change between two metals on one substrate": "an error of 0.44 eV, against a bar of 0.40 and 0.38 for predicting no change", "work of separation": "an error in a change of 1.04 J/m², against a bar of 0.45 and 0.54 for predicting no change"}}, "known_limit": "Against measurements of liquid metals on crystals with a gap, this method's works of separation did worse than predicting no change. They are those of ideal, clean faces, and can be many times the measured ones, above all on diamond, SiC and nitrides. Where our DFT code holds a lanthanide's 4f shell in the core, it uses pslibrary's PAW files with an added f projector. That projector was set by agreement with VASP, so a repeat in VASP isn't wholly independent.", "warnings": ["The 4f electrons of Gd are held in the core, as for a trivalent atom, by pslibrary's PAW files with an added f projector that was set by agreement with VASP.", "Nothing tests how far the two crystals would react in time, or whether this interface could be grown. Other faces, endings or oxygen contents can give very different values."], "caution": "Some of these results are doubtful; see the notes after them.", "substrate": {"formula": "GdAlO3", "space_group": "Pnma", "lattice_lengths_A": [5.278, 7.403, 5.214], "face": "(110)", "cells_in_the_ending": 1, "outer_planes_before_relaxing": "GdO₂, O at 0.4 Å, Al₂ at 1.1 Å, GdO₂ at 2.0 Å (the cut goes through a plane of Gd₂O₅, and leaves it partly filled, with GdO₂)", "on_the_relaxed_bare_face": "each element's outermost atom lies at a depth of 0.0 Å for O, 0.1 Å for Gd and 1.0 Å for Al", "hse06_gap_eV": 6.84, "r2scan_rvv10_gap_without_spin_orbit_coupling_eV": 5.81, "spin_orbit_coupling_included": true, "bare_ionisation_energy_eV": 7.55, "bare_electron_affinity_eV": 0.71}, "film": {"formula": "Ti2AlN", "space_group": "P6_3/mmc", "lattice_lengths_A": [2.975, 2.975, 13.605], "face": "(0001)", "cells_in_the_ending": 1, "outer_planes_before_relaxing": "Ti, N at 1.2 Å, Ti at 2.3 Å", "on_the_relaxed_bare_face": "each element's outermost atom lies at a depth of 0.0 Å for Ti, 1.1 Å for N and 4.5 Å for Al", "note": "The lattice lengths are the unstrained crystal's, and the bare levels the strained film's.", "bare_work_function_eV": 4.91}, "fit": "6 cells of Ti₂AlN(0001) on 1 of GdAlO₃(110), with [1-100] along [001], in 47.4 Å² and 138 atoms; the film is strained by +1.9% and +1.2% in the plane and −0.8% along its normal", "values": {"electron_barrier_eV": 2.54, "hole_barrier_eV": 4.3, "work_of_separation_J_per_m2": 2.37, "shortest_distance_across_A": 1.96, "interface_dipole_eV": 1.66}, "standard_errors": {}, "definitions": {"electron_barrier_eV": "The substrate's conduction edge less the Fermi level.", "hole_barrier_eV": "The Fermi level less the substrate's valence edge.", "work_of_separation_J_per_m2": "The energy to part the interface into two relaxed slabs, with the film still strained.", "shortest_distance_across_A": "The shortest distance between an atom of the substrate and one of the film.", "interface_dipole_eV": "How far joining raises the film's levels against the substrate's, from where a common vacuum level puts them."}, "search": ["the learned potential PET-MAD, with D3's dispersion, relaxed 64 placings of 4 pairs of endings, and has a work of separation of 2.64 J/m² for this one", "GdAlO₃ ends, before relaxing and in one cell of its face, in GdO₂, O at 0.4 Å, Al₂ at 1.1 Å, GdO₂ at 2.0 Å (the cut goes through a plane of Gd₂O₅, and leaves it partly filled, with GdO₂)", "Ti₂AlN ends, before relaxing and in one cell of its face, in Ti, N at 1.2 Å, Ti at 2.3 Å", "the potential has no spin, and was given Y in place of Gd"], "other_endings": ["in the same DFT with GdAlO₃ ending in GdO₂, O at 0.5 Å, Al₂ at 1.2 Å, GdO₂ at 2.1 Å (the cut goes through a plane of Gd₂O₄, and leaves it partly filled, with GdO₂), which ranks 0.38 J/m² behind: electron barrier 2.41 eV, hole barrier 4.42 eV, dipole +1.92 eV and work of separation 2.04 J/m², with a bare ionisation energy of 7.42 eV for GdAlO₃ and Ti–O nearest across (its joined cell's furthest atom, of Gd, moved 0.71 Å)", "in the same DFT with Ti₂AlN ending in Al, Ti at 2.2 Å, which ranks 0.72 J/m² behind: electron barrier 3.04 eV, hole barrier 3.80 eV, dipole +0.28 eV and work of separation 1.64 J/m², with a bare work function of 4.04 eV for Ti₂AlN and Al–O nearest across (its joined cell's furthest atom, of Al, moved 0.63 Å)"], "bonding": "shortest distance across 1.96 Å (Ti–O, the film's atom first); contacts within 1.17 times their covalent radii and 0.7 Å of both atoms' shortest: Ti–O 14.8 per nm² at 1.96–2.45 Å, Ti–Gd 2.1 per nm² at 2.78 Å, Ti–Al 2.1 per nm² at 2.98 Å", "structure": {"cell_A": [[5.214, 0.0, 0.0], [0.0, 9.092, 0.0], [0.0, 0.0, 46.08]], "symbols": "O O Gd O Al Al O Gd O O O O Gd O Al Al O Gd O O O O Gd O Al Al O Gd O O O O Gd O Al Al O Gd O O O O Gd O Al Al O Gd O O O O Gd O Al Al O Gd O O O O Gd O Al Al O Gd O O O O Gd O Al Al O Gd O O O O Gd O Al Al O Gd O O Al Ti N Ti Al Ti N Ti Al Ti N Ti Al Ti N Ti Al Ti N Ti Al Ti N Ti Al Ti N Ti Al Ti N Ti Al Ti N Ti Al Ti N Ti Al Ti N Ti Al Ti N Ti", "substrate_atoms": 90, "positions_from_the_learned_potential_A": [[2.15, 6.43, 7.02], [4.35, 8.2, 7.25], [0.06, 6.23, 7.24], [4.23, 4.19, 7.26], [0.04, 3.31, 8.33], [2.82, 7.65, 8.12], [1.37, 2.19, 8.59], [5.2, 0.27, 8.93], [0.62, 4.81, 9.11], [3.77, 6.53, 9.21], [1.12, 7.44, 9.19], [2.98, 0.07, 9.23], [2.8, 4.57, 9.13], [4.08, 2.55, 9.45], [2.53, 1.66, 10.13], [0.06, 6.21, 10.27], [1.05, 0.78, 10.93], [2.54, 7.87, 11.12], [2.14, 3.25, 11.09], [4.17, 5.0, 11.25], [1.52, 5.87, 11.36], [4.77, 7.63, 11.4], [5.14, 2.98, 11.53], [3.67, 1.04, 11.62], [5.19, 0.1, 12.35], [2.61, 4.67, 12.3], [1.49, 8.29, 13.09], [0.05, 6.28, 13.25], [0.4, 1.66, 13.35], [3.73, 3.53, 13.4], [1.12, 4.24, 13.44], [3.0, 6.11, 13.49], [2.66, 1.48, 13.6], [4.1, 8.56, 13.75], [2.61, 7.66, 14.5], [0.0, 3.11, 14.5], [1.12, 6.76, 15.24], [2.56, 4.75, 15.39], [2.21, 0.12, 15.5], [4.1, 1.99, 15.55], [1.49, 2.7, 15.59], [4.82, 4.57, 15.64], [5.16, 9.04, 15.74], [3.73, 7.03, 15.9], [0.0, 6.13, 16.64], [2.61, 1.58, 16.64], [1.49, 5.23, 17.39], [0.05, 3.21, 17.54], [0.4, 7.68, 17.65], [3.73, 0.46, 17.7], [1.12, 1.17, 17.74], [3.0, 3.04, 17.79], [2.66, 7.51, 17.89], [4.1, 5.5, 18.05], [2.61, 4.6, 18.79], [0.0, 0.05, 18.79], [1.12, 3.7, 19.54], [2.56, 1.68, 19.69], [2.21, 6.15, 19.8], [4.1, 8.02, 19.85], [1.49, 8.73, 19.89], [4.82, 1.51, 19.93], [5.16, 5.98, 20.04], [3.73, 3.96, 20.2], [0.02, 3.08, 20.95], [2.6, 7.6, 20.91], [1.54, 2.16, 21.68], [0.05, 0.21, 21.82], [0.46, 4.66, 21.88], [3.7, 6.42, 21.99], [1.09, 7.25, 22.03], [3.03, 9.07, 22.07], [2.68, 4.38, 22.21], [4.16, 2.44, 22.42], [2.63, 1.52, 23.16], [0.01, 6.05, 22.97], [1.1, 0.62, 23.85], [2.56, 7.78, 23.89], [2.16, 3.07, 24.12], [4.19, 4.8, 24.17], [1.65, 5.65, 24.16], [4.74, 7.48, 24.15], [5.14, 2.7, 24.56], [3.78, 0.8, 24.48], [0.01, 8.99, 25.23], [2.65, 4.39, 25.26], [1.5, 7.94, 25.81], [0.11, 6.07, 25.72], [0.87, 4.05, 26.47], [3.23, 5.53, 26.65], [0.62, 3.87, 39.06], [1.5, 5.39, 36.84], [2.37, 3.87, 35.68], [0.63, 3.87, 34.54], [1.5, 5.39, 32.35], [0.63, 3.85, 30.14], [2.41, 3.84, 29.02], [1.57, 5.37, 28.04], [0.62, 6.9, 39.06], [1.5, 8.42, 36.84], [2.37, 6.9, 35.68], [0.63, 6.9, 34.54], [1.5, 8.42, 32.35], [0.63, 6.94, 30.19], [2.33, 6.93, 29.06], [1.37, 8.4, 27.69], [3.23, 5.38, 39.06], [4.1, 6.9, 36.84], [4.97, 5.39, 35.68], [3.24, 5.39, 34.54], [4.1, 6.91, 32.35], [3.25, 5.36, 30.19], [4.99, 5.39, 29.1], [4.08, 6.9, 28.07], [0.62, 0.84, 39.06], [1.5, 2.36, 36.84], [2.37, 0.84, 35.68], [0.63, 0.84, 34.54], [1.5, 2.36, 32.35], [0.63, 0.86, 30.08], [2.35, 0.85, 28.91], [1.52, 2.41, 27.75], [3.23, 8.42, 39.06], [4.1, 0.84, 36.84], [4.97, 8.42, 35.68], [3.24, 8.42, 34.54], [4.1, 0.84, 32.35], [3.2, 8.47, 30.11], [4.95, 8.45, 29.03], [4.14, 0.87, 27.78], [3.23, 2.35, 39.06], [4.1, 3.87, 36.84], [4.97, 2.36, 35.68], [3.24, 2.36, 34.54], [4.1, 3.88, 32.35], [3.24, 2.34, 30.09], [4.99, 2.36, 28.95], [4.15, 3.86, 27.81]], "relaxed_positions_A": [[2.15, 6.43, 7.02], [4.35, 8.2, 7.25], [0.06, 6.23, 7.24], [4.23, 4.19, 7.26], [0.04, 3.31, 8.33], [2.82, 7.65, 8.12], [1.37, 2.19, 8.59], [5.2, 0.27, 8.93], [0.62, 4.81, 9.11], [3.77, 6.53, 9.21], [1.12, 7.44, 9.19], [2.98, 0.07, 9.23], [2.8, 4.57, 9.13], [4.08, 2.55, 9.45], [2.53, 1.66, 10.13], [0.06, 6.21, 10.27], [1.05, 0.78, 10.93], [2.54, 7.87, 11.12], [2.14, 3.25, 11.09], [4.17, 5.0, 11.25], [1.52, 5.87, 11.36], [4.77, 7.63, 11.4], [5.14, 2.98, 11.53], [3.67, 1.04, 11.62], [5.19, 0.1, 12.35], [2.61, 4.67, 12.3], [1.49, 8.29, 13.09], [0.05, 6.28, 13.25], [0.4, 1.66, 13.35], [3.73, 3.53, 13.4], [1.12, 4.24, 13.44], [3.0, 6.11, 13.49], [2.66, 1.48, 13.6], [4.1, 8.56, 13.75], [2.61, 7.66, 14.5], [0.0, 3.11, 14.5], [1.12, 6.76, 15.24], [2.56, 4.75, 15.39], [2.21, 0.12, 15.5], [4.1, 1.99, 15.55], [1.49, 2.7, 15.59], [4.82, 4.57, 15.64], [5.16, 9.04, 15.74], [3.73, 7.03, 15.9], [0.0, 6.13, 16.64], [2.61, 1.58, 16.64], [1.49, 5.23, 17.39], [0.05, 3.21, 17.54], [0.4, 7.68, 17.65], [3.73, 0.46, 17.7], [1.12, 1.17, 17.74], [3.0, 3.04, 17.79], [2.66, 7.51, 17.89], [4.1, 5.5, 18.05], [2.61, 4.6, 18.79], [0.0, 0.05, 18.79], [1.12, 3.7, 19.54], [2.56, 1.68, 19.69], [2.21, 6.15, 19.8], [4.1, 8.02, 19.85], [1.49, 8.73, 19.89], [4.82, 1.51, 19.93], [5.16, 5.98, 20.04], [3.73, 3.96, 20.2], [0.01, 3.07, 20.96], [2.61, 7.61, 20.93], [1.51, 2.18, 21.71], [0.04, 0.18, 21.87], [0.42, 4.64, 21.92], [3.72, 6.46, 21.99], [1.12, 7.21, 22.03], [2.99, 9.09, 22.06], [2.67, 4.4, 22.22], [4.12, 2.45, 22.4], [2.63, 1.54, 23.16], [0.02, 6.06, 22.99], [1.14, 0.65, 23.89], [2.57, 7.8, 23.95], [2.18, 3.07, 24.16], [4.13, 4.84, 24.19], [1.61, 5.64, 24.18], [4.8, 7.53, 24.11], [5.12, 2.75, 24.54], [3.82, 0.82, 24.45], [0.03, 9.03, 25.26], [2.57, 4.43, 25.29], [1.47, 7.96, 25.87], [0.06, 6.12, 25.77], [0.92, 4.08, 26.48], [3.19, 5.52, 26.69], [0.63, 3.91, 39.15], [1.5, 5.43, 36.93], [2.37, 3.92, 35.78], [0.63, 3.92, 34.64], [1.5, 5.43, 32.44], [0.63, 3.88, 30.23], [2.4, 3.89, 29.09], [1.57, 5.41, 28.11], [0.63, 6.94, 39.15], [1.5, 8.46, 36.93], [2.37, 6.95, 35.78], [0.63, 6.95, 34.64], [1.5, 8.46, 32.44], [0.63, 6.98, 30.25], [2.33, 6.98, 29.12], [1.4, 8.43, 27.77], [3.23, 5.43, 39.15], [4.11, 6.95, 36.93], [4.98, 5.43, 35.78], [3.24, 5.43, 34.64], [4.1, 6.95, 32.44], [3.25, 5.4, 30.28], [4.98, 5.43, 29.16], [4.07, 6.95, 28.13], [0.63, 0.88, 39.15], [1.5, 2.4, 36.93], [2.37, 0.89, 35.78], [0.63, 0.89, 34.64], [1.5, 2.4, 32.44], [0.65, 0.9, 30.15], [2.36, 0.88, 28.93], [1.52, 2.47, 27.84], [3.23, 8.46, 39.15], [4.11, 0.88, 36.93], [4.98, 8.46, 35.78], [3.24, 8.46, 34.64], [4.1, 0.89, 32.44], [3.2, 8.51, 30.19], [4.97, 8.5, 29.08], [4.14, 0.89, 27.86], [3.23, 2.4, 39.15], [4.11, 3.92, 36.93], [4.98, 2.4, 35.78], [3.24, 2.4, 34.64], [4.1, 3.92, 32.44], [3.26, 2.39, 30.16], [5.01, 2.39, 29.0], [4.15, 3.93, 27.92]], "largest_force_eV_per_A": 0.063}, "notes_on_the_results": {"warnings": ["GdAlO₃'s bare levels, and so the dipole, are those of its partly filled plane, and may be far from a real surface's. So may the line-up, where the crystals hardly bond."]}, "run_times": ["structure search with the learned potential PET-MAD and D3 (138 atoms): 418 s on 16 vCPUs (AMD EPYC).", "r²SCAN+rVV10 potentials and edges of a bulk crystal in our DFT code (20 atoms): 5 s on 16 vCPUs (AMD EPYC).", "HSE06 band edges of a bulk crystal in our DFT code (20 atoms): 28 s on 16 vCPUs (AMD EPYC).", "r²SCAN+rVV10 relaxation of a slab in our DFT code, 6 runs (90 to 138 atoms): 172 to 3,884 s each on 16 vCPUs (AMD EPYC, Intel Xeon).", "r²SCAN+rVV10 single point of a slab in our DFT code, 5 runs (90 to 138 atoms): 259 to 2,676 s each on 16 vCPUs (Intel Xeon).", "r²SCAN+rVV10 relaxation of a slab in our DFT code, 2 runs (48 atoms): 104 to 105 s each on 16 vCPUs (Intel Xeon).", "r²SCAN+rVV10 single point of a slab in our DFT code, 2 runs (48 atoms): 95 to 99 s each on 16 vCPUs (Intel Xeon)."]}